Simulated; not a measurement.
{"formula": "Ce8CrS17", "space_group": "C2/m", "property": "magnetic ground state among collinear orders", "method": {"name": "r²SCAN", "program": "dft", "known_error": "On compounds of Ce, Yb and the actinides in our tests, it told rightly whether a magnet has a net moment or is an antiferromagnet in 29 of 41, and gave moments to 30 of 43 that have no magnetic order. Its competing phases and elements may have used any of our builds. Put on one zero, their energies agreed within 0.13 meV per atom in nine of ten, but about one magnetic run in fifty ended in another state."}, "notes": ["The moments are spins alone, and a site's is that within a sphere whose radius is about 0.4 of its atom's shortest bond.", "A label such as Ce2 counts that element's sites, in the structure's order.", "The polarisation is averaged over about 0.1 eV.", "r²SCAN leaves the 4f electron of trivalent Ce at the Fermi level, which can make an insulator a metal. A partly filled 4f shell has several states in r²SCAN, and a calculation can end in one that is up to 0.1 eV per atom above the lowest.", "In our tests r²SCAN made most magnetic metals' net moments too large, a few by over half. A weak moment can be several times too large, and even a large one may not be real.", "Without a U, r²SCAN can turn an insulating sulfide or selenide with moments into a metal, as r²SCAN did GaV₄S₈ in our tests, though most such metals had no gap in HSE06 either.", "The moment on Ce is the spin alone, without the orbital moment, which opposes the spin and is usually larger."], "caution": "Some of these results are doubtful; see the notes after them.", "structure": {"cell": {"a": 13.391, "b": 8.504, "c": 10.552, "beta": 100.78}, "sites": [["Ce", "4i", 0.2057, 0, 0.4553], ["Ce", "4i", 0.317, 0, 0.9753], ["Ce", "8j", 0.0585, 0.2452, 0.705], ["Cr", "2a", 0, 0, 0], ["S", "2c", 0, 0, 0.5], ["S", "4i", 0.0572, 0, 0.2246], ["S", "4i", 0.2074, 0, 0.7183], ["S", "4i", 0.3025, 0, 0.2448], ["S", "4i", 0.4794, 0, 0.8279], ["S", "8j", 0.1267, 0.3031, 0.4677], ["S", "8j", 0.1293, 0.188, 0.9701]], "relaxed_in": "r²SCAN", "starting_structure": "a guess, made by putting other elements into another crystal's structure, and relaxing or resizing it with learned potentials"}, "values": {"magnetic_order": "ferromagnetic", "kind_of_order_is_decided_in_this_method": false, "net_moment_μB_per_formula_unit": 4.0, "magnetisation_T": 0.079, "site_moments_μB": {"Ce2": 0.57, "Ce3": 0.08, "Cr": 2.61, "S5": -0.03, "S7": -0.05}, "spin_polarisation_at_fermi_level_percent": 96, "whole_band_gap_of_the_insulating_spin_eV": 0.61, "list_of_orders": [{"order": "parallel spins", "energy_meV_per_magnetic_atom": 0}, {"order": "spins opposed in none of the Ce2–Ce2 pairs at 4.68 Å, none of the Ce2–Cr pairs at 4.30 Å and all at 10.37 Å", "energy_meV_per_magnetic_atom": 0.2}, {"order": "spins opposed in half of the Ce2–Ce2 pairs at 4.68 Å, none of the Ce2–Cr pairs at 4.30 Å and none at 10.37 Å", "energy_meV_per_magnetic_atom": 0.6}, {"order": "spins opposed in all of the Ce2–Ce2 pairs at 4.68 Å, all of the Ce2–Cr pairs at 4.30 Å and all at 10.37 Å", "energy_meV_per_magnetic_atom": 8.8}]}, "ground_state": {"method": "r²SCAN", "program": "dft", "energy_above_hull_meV_per_atom": 18}, "notes_on_the_results": {"notes": ["By their coarse meshes of k-points, the list's energies can be several meV off.", "The magnetic order is undecided, since the lowest states are too close to rank with confidence. One of them has opposed spins and no net moment, and the values are for another.", "This is the lowest state found from 14 collinear starts. The list's distances and energies, per magnetic atom, are from rougher runs with fewer k-points, on the structure relaxed from parallel spins. With the full k-points, and relaxed only where that promised a gain, the best other state lies 0.2 meV per magnetic atom higher. The list leaves out further states, from +0.7 up. The atoms that count as magnetic here are 1/4 of the Ce and all of the Cr.", "The ground state's Fermi level lies less than 0.1 eV above a gap of about 0.4 eV, with 1 electron between them for every 26 atoms. It is a half-metal, with its gap in the minority spin."]}}